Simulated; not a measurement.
{"material": "perovskite CdHfO₃, stress-free", "wanted": "its energy against competing phases", "series": ["perovskite AHfO₃, stress-free: A changes", "perovskite CdMO₃, stress-free: M changes"], "method": "Plane-wave PAW DFT in VASP 6.6.1 (a patched build, r10 and r13), at 0 K and without spin, in a neutral periodic cell, Cd₄Hf₄O₁₂. It has a cutoff of 600 eV, mostly the GW potentials, a correction for Pulay stress, and 16 k-points, moved a quarter of a step off Γ. The learned potential PET-MAD searched for distortions from 34 shaken starts, and PBEsol relaxed its lowest 2 minima and went on from the lowest. Each functional relaxed the atoms and the lattice itself, and went on downhill wherever a vibration at Γ was unstable, alone or with a strain, whose stiffness was taken from the learned potential. So only distortions with this cell's period were tried. PBEsol had put another form of the perovskite cell, with 2.6% less volume, within 2 meV per formula unit of its own, so r²SCAN+rVV10 and the LDA then relaxed it too. Since the functionals then had different forms of the perovskite cell, PBEsol relaxed another functional's form too. That gave no minimum of this phase over 0.5 meV per formula unit below the one that each functional already had, which may be such a form itself. Each functional's values are for the lowest minimum of this phase that it reached, to within 0.5 meV per formula unit, and any force constants that it takes from PBEsol are for PBEsol's own relaxation of that form or of its start. Each other phase has its own search and relaxations, in a cell and on a k-mesh of its own. The ilmenite-type, 4H hexagonal and defect-pyrochlore cells had no test of their vibrations in DFT. HSE06's energies are for the r²SCAN+rVV10 structures, as PBEsol's on a fine k-mesh plus the hybrid's change from it on a coarse one. For the perovskite cell it has the lower of two: on the form that r²SCAN+rVV10 kept, and on that functional's relaxation of the one that PBEsol had chosen.", "definitions": "A formula unit is that of the undoped host, CdHfO₃, with its share of any added or missing atoms. Energies have no zero-point or thermal part, and no surfaces. A cell's framework is the bonds of the cations on Hf's sites, up to 1.3 times each one's mean length. The cell counts as its phase while it keeps most of the ideal framework's bonds, gains few others, and keeps roughly its shape, so it may be tilted, distorted, or rebuilt around a dopant. Coordinations are Hoppe's effective ones.", "known_errors": ["These energies have no check against measurements for such oxides.", "In four cases, finer k-meshes moved these energies by up to 1.5 meV per formula unit (6% of that difference), and HSE06's by up to 4 meV (1% of that one).", "The learned potential slightly favours polar forms. Of the first 135 cells that were searched again from another seed, two ended lower, by 1 and 4 meV per formula unit. "], "doubts": ["Some of these results are doubtful; see the notes after them."], "the ilmenite-type phase's energy over the perovskite one's, in meV per formula unit": {"r²SCAN+rVV10": 82.7, "PBEsol": 22.6, "LDA": 37.8, "HSE06": 5.0, "methods_agree_on_the_sign": "yes"}, "the 4H hexagonal phase's energy over the perovskite one's, in meV per formula unit": {"r²SCAN+rVV10": 453.6, "PBEsol": 309.7, "LDA": 364.7, "HSE06": 288.6, "methods_agree_on_the_sign": "yes"}, "each_phase_in_r²SCAN+rVV10": {"perovskite": {"space_group": "Pnma", "a_b_c_A": [3.938, 3.938, 3.976], "volume_per_formula_unit_A3": 61.63, "mean_bond_A_and_coordination": {"Cd": [2.356, 5.6], "Hf": [2.082, 6.0]}, "framework's_bonds": {"ideal": 24, "lost": 0, "new": 0}, "largest_shift_from_an_ideal_site_A": 0.66, "HSE06_gap_eV": 4.13}, "ilmenite-type": {"space_group": "R-3", "a_b_c_A": [5.507, 5.507, 14.847], "volume_per_formula_unit_A3": 64.98, "mean_bond_A_and_coordination": {"Cd": [2.31, 5.6], "Hf": [2.083, 5.9]}, "framework's_bonds": {"ideal": 12, "lost": 0, "new": 0}, "largest_shift_from_an_ideal_site_A": 0.07, "HSE06_gap_eV": 4.65}, "4H hexagonal": {"space_group": "P1", "a_b_c_A": [5.613, 5.607, 10.101], "volume_per_formula_unit_A3": 69.12, "mean_bond_A_and_coordination": {"Cd": [2.261, 4.7], "Hf": [2.082, 5.8]}, "framework's_bonds": {"ideal": 24, "lost": 0, "new": 0}, "largest_shift_from_an_ideal_site_A": 3.41, "HSE06_gap_eV": 3.83}, "defect-pyrochlore": {"no_value": "In PBEsol it relaxed into another structure. Its framework lost 3 of its 24 bonds and gained 6, and its cell stretched 51% more one way than another."}}, "notes_on_the_results": {"doubts": ["The perovskite cell ends in another form in PBEsol than in r²SCAN+rVV10 and the LDA, so their values are for different structures, in which some distances differ by about 0.5 Å or more, even at one volume.", "HSE06's energy for the perovskite cell isn't for the form that r²SCAN+rVV10 kept, but for another of that functional's relaxed forms, which HSE06 puts 24 meV per formula unit lower."]}, "run_times": ["a search with the learned potential PET-MAD, 4 runs (10 to 20 atoms): 29 to 107 s each on 16 vCPUs (AMD EPYC).", "PBEsol relaxation in VASP, 13 runs (10 to 20 atoms): 31 to 1,202 s each on 16 vCPUs (AMD EPYC, Intel Xeon).", "PBEsol forces on displaced atoms in VASP, 4 runs (20 atoms): 536 to 1,178 s each on 16 vCPUs (AMD EPYC, Intel Xeon).", "r²SCAN+rVV10 relaxation in VASP, 5 runs (10 to 20 atoms): 182 to 547 s each on 16 vCPUs (AMD EPYC).", "PBEsol permittivity and Born charges by perturbation theory in VASP, 3 runs (20 atoms): 475 to 571 s each on 16 vCPUs (AMD EPYC).", "r²SCAN+rVV10 forces on displaced atoms in VASP, 5 runs (20 atoms): 463 to 688 s each on 16 vCPUs (AMD EPYC, Intel Xeon).", "LDA relaxation in VASP, 5 runs (10 to 20 atoms): 48 to 196 s each on 16 vCPUs (AMD EPYC).", "LDA forces on displaced atoms in VASP, 3 runs (20 atoms): 151 to 318 s each on 16 vCPUs (AMD EPYC, Intel Xeon).", "r²SCAN+rVV10 relaxation under constant forces in VASP (20 atoms): 748 s on 16 vCPUs (AMD EPYC).", "r²SCAN+rVV10 levels on a fine mesh in VASP (20 atoms): 439 s on 16 vCPUs (AMD EPYC).", "PBEsol relaxation under constant forces in VASP, 2 runs (20 atoms): 108 to 167 s each on 16 vCPUs (AMD EPYC, Intel Xeon).", "PBEsol levels on a fine mesh in VASP, 5 runs (10 to 20 atoms): 73 to 333 s each on 16 vCPUs (AMD EPYC).", "LDA permittivity and Born charges by perturbation theory in VASP (20 atoms): 392 s on 16 vCPUs (AMD EPYC).", "LDA relaxation under constant forces in VASP (20 atoms): 445 s on 16 vCPUs (Intel Xeon).", "LDA levels on a fine mesh in VASP (20 atoms): 166 s on 16 vCPUs (Intel Xeon).", "HSE06 single point in VASP, 4 runs (10 to 20 atoms): 472 to 572 s each on 32 vCPUs (AMD EPYC, Intel Xeon).", "dielectric-dependent hybrid single point in VASP (20 atoms): 538 s on 32 vCPUs (Intel Xeon)."]}